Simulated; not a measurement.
{"formula": "LaYSi", "space_group": "I4/mmm", "property": "a calculation that gave no result", "of": {"calculation": "magnetocrystalline anisotropy", "settings": {"functional": "r2SCAN", "self-consistent": false}}, "method": {"name": "magnetocrystalline anisotropy, for the crystal as relaxed in r²SCAN", "program": "dft"}, "notes": ["The remaining notes are on the crystal's structure and ground state.", "r²SCAN can give a metal moments that are too large, or that the real one lacks, and can choose the wrong order."], "structure": {"cell": {"a": 4.522, "c": 16.634}, "sites": [["La", "4e", 0, 0, 0.1812], ["Y", "4c", 0, 0.5, 0], ["Si", "4e", 0, 0, 0.3754]], "relaxed_in": "r²SCAN", "starting_structure": "a guess, made by putting other elements into another crystal's structure, and relaxing or resizing it with learned potentials"}, "ground_state": {"method": "r²SCAN", "program": "dft", "energy_above_hull_meV_per_atom": 35, "magnetic_order": "ferromagnetic"}, "notes_on_the_results": {"notes": ["The anisotropy is not settled, since the spins' response to spin–orbit coupling could not be solved."]}, "run_times": {"this_calculation": ["r²SCAN single point with force-theorem magnetic anisotropy, stopped by an error (6 atoms, 243 k-points, spin-polarised): 13 s on 16 vCPUs (AMD EPYC)."]}}